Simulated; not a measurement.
{"formula": "Ba3ZnIrO6", "space_group": "C2/c", "property": "infrared spectrum", "method": {"name": "PBEsol+U (U = 2.5 eV on Ir), from the harmonic vibrations at Γ and the Born charges", "program": "dft", "known_error": "In our tests of r²SCAN on 200 measured infrared and Raman lines of 41 crystals, half of the frequencies were within 1.6% and nine in ten within 7%, soft ones worst, but no intensity was compared with a measurement; none of those tests was on a magnet or was in PBEsol+U."}, "notes": ["By symmetry, the optical modes are 14Ag + 16Bg, seen in Raman spectra alone; and 16Au + 17Bu, seen in infrared spectra alone.", "Only a few kinds of bond are examined in naming a mode's motion, so it may also stretch others.", "The lines are at their harmonic, transverse frequencies. Stability away from Γ wasn't calculated. Intensities are areas, averaged over directions and for a mole of the formula as it's written. A relative one has the largest as 100, and is null where symmetry forbids the line. Brackets give the direction of the field that is absorbed. Only the main shares of the kinetic energy are given.", "The values leave out spin–orbit coupling.", "The remaining notes are on the crystal's structure and ground state.", "The magnetic orders were compared without spin–orbit coupling, which is strong on Ir, and can change which is lowest.", "r²SCAN can choose the wrong magnetic order, or give one to a crystal that really has none."], "caution": "Some of these results are doubtful; see the notes after them.", "values": {"infrared_active_lines": 33, "strongest_line_cm-1": 523, "its_intensity_km_per_mol": 1604, "total_intensity_km_per_mol": 7443, "highest_polar_longitudinal_frequency_cm-1": 613, "lines": [{"frequency_cm-1": 61, "symmetry": "Ag", "relative_intensity": null, "raman_active": true, "kinetic_energy": "Zn 54%, Ba 37%"}, {"frequency_cm-1": 72, "symmetry": "Bu (⊥ b)", "relative_intensity": 2, "raman_active": false, "kinetic_energy": "Zn 50%, Ba 31%"}, {"frequency_cm-1": 72, "symmetry": "Bg", "relative_intensity": null, "raman_active": true, "kinetic_energy": "Ba 45%, Zn 44%"}, {"frequency_cm-1": 81, "symmetry": "Bg", "relative_intensity": null, "raman_active": true, "kinetic_energy": "Ba 97%"}, {"frequency_cm-1": 85, "symmetry": "Bu (⊥ b)", "relative_intensity": 0, "raman_active": false, "kinetic_energy": "Ba 81%"}, {"frequency_cm-1": 88, "symmetry": "Ag", "relative_intensity": null, "raman_active": true, "kinetic_energy": "Ba 97%"}, {"frequency_cm-1": 88, "symmetry": "Au (∥ b)", "relative_intensity": 0, "raman_active": false, "kinetic_energy": "Ba 98%"}, {"frequency_cm-1": 92, "symmetry": "Bu (⊥ b)", "relative_intensity": 1, "raman_active": false, "kinetic_energy": "Ba 90%"}, {"frequency_cm-1": 99, "symmetry": "Bg", "relative_intensity": null, "raman_active": true, "kinetic_energy": "Ba 50%, Zn 45%"}, {"frequency_cm-1": 101, "symmetry": "Ag", "relative_intensity": null, "raman_active": true, "kinetic_energy": "Ba 81%, Zn 16%"}, {"frequency_cm-1": 106, "symmetry": "Bu (⊥ b)", "relative_intensity": 5, "raman_active": false, "kinetic_energy": "Ba 46%, Ir 39%"}, {"frequency_cm-1": 107, "symmetry": "Au (∥ b)", "relative_intensity": 2, "raman_active": false, "kinetic_energy": "Ir 39%, Ba 27%, Zn 25%"}, {"frequency_cm-1": 108, "symmetry": "Bg", "relative_intensity": null, "raman_active": true, "kinetic_energy": "Ba 90%"}, {"frequency_cm-1": 115, "symmetry": "Bu (⊥ b)", "relative_intensity": 8, "raman_active": false, "kinetic_energy": "Ir 42%, Ba 27%, Zn 18%"}, {"frequency_cm-1": 121, "symmetry": "Au (∥ b)", "relative_intensity": 2, "raman_active": false, "kinetic_energy": "Ba 63%, Ir 26%"}, {"frequency_cm-1": 123, "symmetry": "Ag", "relative_intensity": null, "raman_active": true, "kinetic_energy": "Ba 84%"}, {"frequency_cm-1": 127, "symmetry": "Bg", "relative_intensity": null, "raman_active": true, "kinetic_energy": "Ba 78%"}, {"frequency_cm-1": 128, "symmetry": "Au (∥ b)", "relative_intensity": 6, "raman_active": false, "kinetic_energy": "Ir 51%, Ba 23%, Zn 17%"}, {"frequency_cm-1": 135, "symmetry": "Bg", "relative_intensity": null, "raman_active": true, "kinetic_energy": "Ba 78%, O 19%"}, {"frequency_cm-1": 138, "symmetry": "Au (∥ b)", "relative_intensity": 7, "raman_active": false, "kinetic_energy": "Ba 46%, Zn 38%"}, {"frequency_cm-1": 138, "symmetry": "Bu (⊥ b)", "relative_intensity": 21, "raman_active": false, "kinetic_energy": "Ba 46%, Ir 30%"}, {"frequency_cm-1": 144, "symmetry": "Ag", "relative_intensity": null, "raman_active": true, "kinetic_energy": "Ba 94%"}, {"frequency_cm-1": 147, "symmetry": "Bu (⊥ b)", "relative_intensity": 5, "raman_active": false, "kinetic_energy": "Ba 66%, Ir 27%"}, {"frequency_cm-1": 151, "symmetry": "Bg", "relative_intensity": null, "raman_active": true, "kinetic_energy": "Ba 46%, O 45%"}, {"frequency_cm-1": 154, "symmetry": "Au (∥ b)", "relative_intensity": 11, "raman_active": false, "kinetic_energy": "Ba 63%, Ir 26%"}, {"frequency_cm-1": 165, "symmetry": "Au (∥ b)", "relative_intensity": 0, "raman_active": false, "kinetic_energy": "Ir 62%, Ba 25%"}, {"frequency_cm-1": 170, "symmetry": "Bg", "relative_intensity": null, "raman_active": true, "kinetic_energy": "O 65%, Zn 26%"}, {"frequency_cm-1": 176, "symmetry": "Ag", "relative_intensity": null, "raman_active": true, "kinetic_energy": "O 95%"}, {"frequency_cm-1": 197, "symmetry": "Bg", "relative_intensity": null, "raman_active": true, "kinetic_energy": "O 99%"}, {"frequency_cm-1": 214, "symmetry": "Ag", "relative_intensity": null, "raman_active": true, "kinetic_energy": "O 98%"}, {"frequency_cm-1": 219, "symmetry": "Bu (⊥ b)", "relative_intensity": 32, "raman_active": false, "kinetic_energy": "Zn 58%, O 21%, Ir 19%"}, {"frequency_cm-1": 238, "symmetry": "Bg", "relative_intensity": null, "raman_active": true, "kinetic_energy": "O 60%, Zn 35%"}, {"frequency_cm-1": 253, "symmetry": "Ag", "relative_intensity": null, "raman_active": true, "kinetic_energy": "O 94%", "motion": "stretches Zn–O"}, {"frequency_cm-1": 262, "symmetry": "Bu (⊥ b)", "relative_intensity": 1, "raman_active": false, "kinetic_energy": "O 98%"}, {"frequency_cm-1": 263, "symmetry": "Au (∥ b)", "relative_intensity": 5, "raman_active": false, "kinetic_energy": "O 93%"}, {"frequency_cm-1": 271, "symmetry": "Bg", "relative_intensity": null, "raman_active": true, "kinetic_energy": "O 95%"}, {"frequency_cm-1": 281, "symmetry": "Au (∥ b)", "relative_intensity": 0, "raman_active": false, "kinetic_energy": "O 98%"}, {"frequency_cm-1": 295, "symmetry": "Bu (⊥ b)", "relative_intensity": 8, "raman_active": false, "kinetic_energy": "O 83%"}, {"frequency_cm-1": 318, "symmetry": "Bu (⊥ b)", "relative_intensity": 9, "raman_active": false, "kinetic_energy": "O 87%", "motion": "stretches Zn–O"}, {"frequency_cm-1": 321, "symmetry": "Ag", "relative_intensity": null, "raman_active": true, "kinetic_energy": "O 99%"}, {"frequency_cm-1": 324, "symmetry": "Au (∥ b)", "relative_intensity": 18, "raman_active": false, "kinetic_energy": "O 91%"}, {"frequency_cm-1": 325, "symmetry": "Bg", "relative_intensity": null, "raman_active": true, "kinetic_energy": "O 97%"}, {"frequency_cm-1": 335, "symmetry": "Bu (⊥ b)", "relative_intensity": 21, "raman_active": false, "kinetic_energy": "O 91%"}, {"frequency_cm-1": 348, "symmetry": "Ag", "relative_intensity": null, "raman_active": true, "kinetic_energy": "O 99%"}, {"frequency_cm-1": 360, "symmetry": "Au (∥ b)", "relative_intensity": 1, "raman_active": false, "kinetic_energy": "O 97%"}, {"frequency_cm-1": 366, "symmetry": "Bu (⊥ b)", "relative_intensity": 8, "raman_active": false, "kinetic_energy": "O 90%"}, {"frequency_cm-1": 366, "symmetry": "Au (∥ b)", "relative_intensity": 26, "raman_active": false, "kinetic_energy": "O 92%"}, {"frequency_cm-1": 392, "symmetry": "Bg", "relative_intensity": null, "raman_active": true, "kinetic_energy": "O 89%", "motion": "stretches Zn–O"}, {"frequency_cm-1": 422, "symmetry": "Bu (⊥ b)", "relative_intensity": 54, "raman_active": false, "kinetic_energy": "O 86%", "motion": "stretches Zn–O"}, {"frequency_cm-1": 426, "symmetry": "Ag", "relative_intensity": null, "raman_active": true, "kinetic_energy": "O 100%", "motion": "stretches Zn–O"}, {"frequency_cm-1": 443, "symmetry": "Bg", "relative_intensity": null, "raman_active": true, "kinetic_energy": "O 98%", "motion": "stretches Ir–O"}, {"frequency_cm-1": 444, "symmetry": "Ag", "relative_intensity": null, "raman_active": true, "kinetic_energy": "O 98%", "motion": "stretches Ir–O"}, {"frequency_cm-1": 455, "symmetry": "Au (∥ b)", "relative_intensity": 10, "raman_active": false, "kinetic_energy": "O 85%", "motion": "stretches Ir–O"}, {"frequency_cm-1": 472, "symmetry": "Au (∥ b)", "relative_intensity": 0, "raman_active": false, "kinetic_energy": "O 97%", "motion": "stretches Zn–O"}, {"frequency_cm-1": 474, "symmetry": "Bu (⊥ b)", "relative_intensity": 33, "raman_active": false, "kinetic_energy": "O 92%", "motion": "stretches Ir–O"}, {"frequency_cm-1": 480, "symmetry": "Bu (⊥ b)", "relative_intensity": 6, "raman_active": false, "kinetic_energy": "O 88%", "motion": "stretches Ir–O"}, {"frequency_cm-1": 511, "symmetry": "Au (∥ b)", "relative_intensity": 35, "raman_active": false, "kinetic_energy": "O 91%", "motion": "stretches Ir–O"}, {"frequency_cm-1": 523, "symmetry": "Bu (⊥ b)", "relative_intensity": 100, "raman_active": false, "kinetic_energy": "O 89%", "motion": "stretches Ir–O"}, {"frequency_cm-1": 526, "symmetry": "Bg", "relative_intensity": null, "raman_active": true, "kinetic_energy": "O 100%", "motion": "stretches Ir–O"}, {"frequency_cm-1": 536, "symmetry": "Ag", "relative_intensity": null, "raman_active": true, "kinetic_energy": "O 100%", "motion": "stretches Ir–O"}, {"frequency_cm-1": 552, "symmetry": "Au (∥ b)", "relative_intensity": 23, "raman_active": false, "kinetic_energy": "O 90%", "motion": "stretches Ir–O"}, {"frequency_cm-1": 597, "symmetry": "Bg", "relative_intensity": null, "raman_active": true, "kinetic_energy": "O 100%", "motion": "stretches Ir–O"}, {"frequency_cm-1": 620, "symmetry": "Ag", "relative_intensity": null, "raman_active": true, "kinetic_energy": "O 100%", "motion": "stretches Ir–O"}]}, "structure": {"cell": {"a": 9.39, "b": 10.051, "c": 7.258, "beta": 93.29}, "sites": [["Ba", "4e", 0, 0.1159, 0.25], ["Ba", "8f", 0.1812, 0.4338, 0.3951], ["Zn", "4e", 0, 0.7593, 0.25], ["Ir", "4c", 0.25, 0.25, 0], ["O", "8f", 0.0725, 0.3458, 0.0619], ["O", "8f", 0.1213, 0.0985, 0.9094], ["O", "8f", 0.2012, 0.3141, 0.7306]], "relaxed_in": "r²SCAN", "starting_structure": "a guess, made by putting other elements into another crystal's structure, and relaxing or resizing it with learned potentials"}, "ground_state": {"method": "r²SCAN", "program": "dft", "energy_above_hull_meV_per_atom": 0, "magnetic_order": "ferromagnetic", "kind_of_order_is_decided_in_this_method": false}, "notes_on_the_results": {"notes": ["Those differ slightly, which adds to the error of any difference between the runs, and can by itself fail a check.", "In r²SCAN the gap is under 0.3 eV, so the crystal was relaxed again in PBEsol+U, with a U of 2.5 eV on Ir. These results are for that crystal, and the structure that is given is the one from which it began. The new cell is 2.5% smaller, and its gap on the k-mesh is 0.35 eV.", "The Born charges, as means over directions and each element's atoms, are 2.98 for Ba, 1.99 for Zn, 2.82 for Ir and −2.29 for O. A line's dipole needn't follow from the mean Born charges, since their principal values run from 2.32 to 3.57 for Ba, from 1.17 to 3.46 for Zn, from 1.43 to 3.82 for Ir and from −3.80 to −1.55 for O.", "The remaining notes are on the crystal's structure and ground state.", "The crystal's relaxation began in space group R-3c with 22 atoms in the primitive cell, and didn't keep that symmetry.", "The magnetic order is undecided, since the lowest states are too close to rank with confidence.", "Without a U, the gap in r²SCAN of a compound with moments on an open d shell can be several times too narrow."]}, "run_times": {"this_property": ["PBEsol+U single point, 9 runs (22 atoms, spin-polarised): from 12 s (16 k-points, light settings) to 38 s (32 k-points) on 4 vCPUs, summing to 3.1 min.", "PBEsol+U single point (22 atoms, 128 k-points, spin-polarised): 19 s on 16 vCPUs (AMD EPYC).", "PBEsol+U search for the lowest filling of the orbitals, 2 runs (22 atoms, 8 k-points, spin-polarised, light settings): 19 to 65 s each on 4 vCPUs.", "PBEsol+U relaxation (22 atoms, 54 k-points, spin-polarised, 7 steps): 25 s on 16 vCPUs (AMD EPYC).", "PBEsol+U single point (22 atoms, 16 k-points, spin-polarised, light settings): 49 s on 4 vCPUs (Intel Xeon).", "PBEsol+U single point with band energies, 3 runs (22 atoms, 128 k-points, spin-polarised): from 14 s (bands at 35 k-points) to 38 s (bands at 130 k-points) on 16 vCPUs (AMD EPYC), summing to 79 s.", "PBEsol+U DFPT Γ-point phonons, permittivity and Born charges with their ground state (22 atoms, 128 k-points, further k-points of its own for the field's response, spin-polarised): 7.2 min on 16 vCPUs (AMD EPYC).", "Together these used 2.8 vCPU-hours."]}}